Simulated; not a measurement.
{"series": "Wet etching by HF with H₃O⁺, with 3 further water molecules: M(OH)F₂–OM(OH)₃", "what_changes": "the element M", "about": "These values are gathered from the members' own records, and the series may have further members that aren't given here. A pair of members is compared in the methods that have both. The methods disagree on it if two put it in opposite orders, each by more than any stated margin, and it's otherwise too close to tell if one is within that margin. Signs are counted likewise. A percentage is null where the mean size is within the margin. Agreement between methods doesn't show that they're right.", "quantities": [{"quantity": "the free-energy barrier at 25 °C, in kJ/mol, as the largest rise from the separate reactants, their complex or an intermediate", "methods_and_checks": ["Each cluster is a free molecule, whose name gives the bond that breaks after a dash, or as atoms 1 and 2 of its SMILES, and one step's rate isn't a film's etch rate. The functionals' values are def2-TZVPD single points by PySCF 2.15.1, in SMD water unless another continuum is named, on B3LYP-D4's structures, which a learned potential proposed, and with B3LYP-D4's vibrations. Any CCSD(T) is Psi4 1.11's DLPNO, with MP2's correction to the basis limit and ωB97M-V's solvation. The separate reactants are the cluster alone, and the etchant with its waters, each at 1 mol/L but for water, which is pure. Every method's barrier is along the path whose top is the lowest found by ωB97M-V, though it may start from a minimum beside that path, and every method's highest free energy is on that same path, which needn't be the lowest by the other methods. These calculations missed their check against measurements. ωB97M-V's barriers are 13 kJ/mol (17%) off on average for molecules in water, and order 49 of 53 clearly different pairs rightly, but its differences are about as far off as the measured ones are large. Against films' etch rates it's 27 kJ/mol (30%) off for Si, Ge and their compounds, and 44 (54%) too low for metals' oxides. It orders only 24 of 35 clear pairs of films rightly, and wrongly makes nitride faster than silica in dilute HF, and Ge slower than Si in H₂O₂.", "The etchant's parts start together, and the cost of bringing them together from a dilute bath is left out.", {"for": ["Sn(OH)F₂–OSn(OH)₃", "Ti(OH)F₂–OTi(OH)₃", "Zr(OH)F₂–OZr(OH)₃", "Hf(OH)F₂–OHf(OH)₃"], "about": "A metal starts with at most four neighbours here, fewer than it has in many solids, and so may react far more easily than its film. Its levels include its uptake of water, which is taken to be fast, so they aren't like for like with a nonmetal's. It can take up only the case's own few waters, which it shares with any second metal, so it may still have too few."}], "members": [{"member": "Si(OH)F₂–OSi(OH)₃", "note": "Associative. Its zero leaves out the coming together of HF and H₃O⁺ from a dilute bath, whose free energy is +21 kJ/mol by ωB97M-V at 1 mol/L, from three waters round each.", "ωB97M-V": 36.5, "ωB97M-V in C-PCM": 46.8}, {"member": "Ge(OH)F₂–OGe(OH)₃", "note": "Associative. Its zero leaves out the coming together of HF and H₃O⁺ from a dilute bath, whose free energy is +21 kJ/mol by ωB97M-V at 1 mol/L, from three waters round each. Its record lists a doubt.", "PBE0-D3(BJ)": 37.5, "r²SCAN-D4": 43.4, "LC-ωPBE-D3(BJ)": 39.8, "ωB97M-V in C-PCM": 56.2}, {"member": "Sn(OH)F₂–OSn(OH)₃", "note": "Binding first. Its zero leaves out the coming together of HF and H₃O⁺ from a dilute bath, whose free energy is +21 kJ/mol by ωB97M-V at 1 mol/L, from three waters round each. Its record lists a doubt.", "ωB97M-V": 66.5, "PBE0-D3(BJ)": 75.2, "r²SCAN-D4": 68.8, "LC-ωPBE-D3(BJ)": 76.0, "ωB97M-V in C-PCM": 60.6}, {"member": "Ti(OH)F₂–OTi(OH)₃", "note": "Binding first. Its zero leaves out the coming together of HF and H₃O⁺ from a dilute bath, whose free energy is +21 kJ/mol by ωB97M-V at 1 mol/L, from three waters round each.", "ωB97M-V": 57.1, "PBE0-D3(BJ)": 53.6, "r²SCAN-D4": 55.5, "LC-ωPBE-D3(BJ)": 55.1, "ωB97M-V in C-PCM": 63.7}, {"member": "Zr(OH)F₂–OZr(OH)₃", "note": "Binding first. Its zero leaves out the coming together of HF and H₃O⁺ from a dilute bath, whose free energy is +21 kJ/mol by ωB97M-V at 1 mol/L, from three waters round each.", "ωB97M-V": 54.9, "PBE0-D3(BJ)": 57.8, "r²SCAN-D4": 52.8, "LC-ωPBE-D3(BJ)": 57.5, "ωB97M-V in C-PCM": 48.2}, {"member": "Hf(OH)F₂–OHf(OH)₃", "note": "Binding first. Its zero leaves out the coming together of HF and H₃O⁺ from a dilute bath, whose free energy is +21 kJ/mol by ωB97M-V at 1 mol/L, from three waters round each. Its record lists a doubt.", "ωB97M-V": 56.8, "PBE0-D3(BJ)": 63.2, "r²SCAN-D4": 57.4, "LC-ωPBE-D3(BJ)": 61.5, "ωB97M-V in C-PCM": 45.0}]}, {"quantity": "the path's highest free energy above the separate reactants at 25 °C, in kJ/mol", "methods_and_checks": ["Each cluster is a free molecule, whose name gives the bond that breaks after a dash, or as atoms 1 and 2 of its SMILES, and one step's rate isn't a film's etch rate. The functionals' values are def2-TZVPD single points by PySCF 2.15.1, in SMD water unless another continuum is named, on B3LYP-D4's structures, which a learned potential proposed, and with B3LYP-D4's vibrations. Any CCSD(T) is Psi4 1.11's DLPNO, with MP2's correction to the basis limit and ωB97M-V's solvation. The separate reactants are the cluster alone, and the etchant with its waters, each at 1 mol/L but for water, which is pure. Every method's barrier is along the path whose top is the lowest found by ωB97M-V, though it may start from a minimum beside that path, and every method's highest free energy is on that same path, which needn't be the lowest by the other methods. These calculations missed their check against measurements. ωB97M-V's barriers are 13 kJ/mol (17%) off on average for molecules in water, and order 49 of 53 clearly different pairs rightly, but its differences are about as far off as the measured ones are large. Against films' etch rates it's 27 kJ/mol (30%) off for Si, Ge and their compounds, and 44 (54%) too low for metals' oxides. It orders only 24 of 35 clear pairs of films rightly, and wrongly makes nitride faster than silica in dilute HF, and Ge slower than Si in H₂O₂.", "The etchant's parts start together, and the cost of bringing them together from a dilute bath is left out.", {"for": ["Sn(OH)F₂–OSn(OH)₃", "Ti(OH)F₂–OTi(OH)₃", "Zr(OH)F₂–OZr(OH)₃", "Hf(OH)F₂–OHf(OH)₃"], "about": "A metal starts with at most four neighbours here, fewer than it has in many solids, and so may react far more easily than its film. Its levels include its uptake of water, which is taken to be fast, so they aren't like for like with a nonmetal's. It can take up only the case's own few waters, which it shares with any second metal, so it may still have too few."}], "members": [{"member": "Si(OH)F₂–OSi(OH)₃", "ωB97M-V": 36.5, "ωB97M-V in C-PCM": 46.8}, {"member": "Ge(OH)F₂–OGe(OH)₃", "ωB97M-V": 27.9, "PBE0-D3(BJ)": 25.7, "r²SCAN-D4": 19.5, "LC-ωPBE-D3(BJ)": 30.3}, {"member": "Sn(OH)F₂–OSn(OH)₃", "ωB97M-V": -112.0, "PBE0-D3(BJ)": -84.1, "r²SCAN-D4": -110.5, "LC-ωPBE-D3(BJ)": -105.8, "ωB97M-V in C-PCM": -114.8}, {"member": "Ti(OH)F₂–OTi(OH)₃", "ωB97M-V": -29.7, "PBE0-D3(BJ)": -4.6, "r²SCAN-D4": -19.5, "LC-ωPBE-D3(BJ)": -15.5, "ωB97M-V in C-PCM": -43.7}, {"member": "Zr(OH)F₂–OZr(OH)₃", "ωB97M-V": -120.8, "PBE0-D3(BJ)": -77.0, "r²SCAN-D4": -104.2, "LC-ωPBE-D3(BJ)": -106.0, "ωB97M-V in C-PCM": -170.2}, {"member": "Hf(OH)F₂–OHf(OH)₃", "ωB97M-V": -141.0, "PBE0-D3(BJ)": -99.7, "r²SCAN-D4": -123.8, "LC-ωPBE-D3(BJ)": -128.8, "ωB97M-V in C-PCM": -190.6}]}]}